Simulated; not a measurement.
{"series": "The 180° wall on (21-30), an IDB* with a kink every 2½ cells, whose step moves those kinks, in ZnO, on its own relaxed lattice, with a defect at (0.333, 0.667, 0) of the non-polar parent's cell, in a supercell of 216 sites", "what_changes": "the defect", "about": "These values are gathered from the members' own records, and the series may have further members that aren't given here. A pair of members is compared in the methods that have both. The methods disagree on it if two put it in opposite orders, each by more than any stated margin, and it's otherwise too close to tell if one is within that margin. Signs are counted likewise. A percentage is null where the mean size is within the margin. Agreement between methods doesn't show that they're right.", "quantities": [{"quantity": "the defect's binding energy to the wall, in eV", "methods_and_checks": ["Plane-wave PAW DFT at 0 K in the DFT code. The structures are r²SCAN+rVV10's, and the other methods are single points on those, scaled to their own lattices. No measured binding energy was found. In cells of 1.5 to 2.25 times the area, those of 54 cases in wurtzites changed on average by 7% of their mean size (one more took another form), three in PbTiO₃ by 27% and nine in HfO₂ by 23%."], "members": [{"member": "Al in place of Zn, with a charge of +1", "r²SCAN+rVV10": 0.114, "r²SCAN": 0.115, "PBEsol": 0.11, "LDA": 0.113, "HSE06": 0.115}, {"member": "B in place of Zn, with a charge of +1", "r²SCAN+rVV10": 0.193, "r²SCAN": 0.196, "PBEsol": 0.195, "LDA": 0.2, "HSE06": 0.217}, {"member": "Be in place of Zn, neutral", "r²SCAN+rVV10": 0.094, "r²SCAN": 0.095, "PBEsol": 0.093, "LDA": 0.096, "HSE06": 0.11}, {"member": "Ca in place of Zn, neutral", "r²SCAN+rVV10": 0.107, "r²SCAN": 0.09, "PBEsol": 0.08, "LDA": 0.099, "HSE06": 0.062}, {"member": "Cd in place of Zn, neutral", "r²SCAN+rVV10": 0.04, "r²SCAN": 0.03, "PBEsol": 0.027, "LDA": 0.033, "HSE06": 0.01}, {"member": "Ce in place of Zn, with a charge of +2", "note": "In r²SCAN+rVV10 the filled and empty levels of one structure lie only 0.04 eV apart, so its charges may not be where they are named. In r²SCAN the filled and empty levels of one structure lie only 0.04 eV apart, so its charges may not be where they are named. In PBEsol the filled and empty levels of one structure lie only 0.04 eV apart, so its charges may not be where they are named. In LDA the filled and empty levels of one structure lie only 0.04 eV apart, so its charges may not be where they are named.", "r²SCAN+rVV10": 0.253, "r²SCAN": 0.247, "PBEsol": 0.27, "LDA": 0.274, "HSE06": 0.24}, {"member": "Co in place of Zn, neutral", "note": "In PBEsol the filled and empty levels of one structure lie only 0.09 eV apart, so its charges may not be where they are named. In LDA the filled and empty levels of one structure lie only 0.07 eV apart, so its charges may not be where they are named.", "r²SCAN+rVV10": 0.01, "r²SCAN": 0.009, "PBEsol": 0.023, "LDA": 0.036, "HSE06": 0.0}, {"member": "Fe in place of Zn, with a charge of +1", "r²SCAN+rVV10": 0.078, "r²SCAN": 0.078, "PBEsol": 0.08, "LDA": 0.08, "HSE06": 0.081}, {"member": "Ga in place of Zn, with a charge of +1", "r²SCAN+rVV10": 0.083, "r²SCAN": 0.083, "PBEsol": 0.081, "LDA": 0.083, "HSE06": 0.083}, {"member": "Hf in place of Zn, with a charge of +2", "r²SCAN+rVV10": 0.301, "r²SCAN": 0.289, "PBEsol": 0.288, "LDA": 0.306, "HSE06": 0.3}, {"member": "In in place of Zn, with a charge of +1", "r²SCAN+rVV10": 0.034, "r²SCAN": 0.029, "PBEsol": 0.026, "LDA": 0.029, "HSE06": 0.025}, {"member": "La in place of Zn, with a charge of +1", "r²SCAN+rVV10": 0.108, "r²SCAN": 0.094, "PBEsol": 0.106, "LDA": 0.121, "HSE06": 0.07}, {"member": "Li in place of Zn, with a charge of −1", "r²SCAN+rVV10": 0.057, "r²SCAN": 0.057, "PBEsol": 0.051, "LDA": 0.058, "HSE06": 0.062}, {"member": "Mg in place of Zn, neutral", "r²SCAN+rVV10": 0.018, "r²SCAN": 0.017, "PBEsol": 0.013, "LDA": 0.013, "HSE06": 0.014}, {"member": "Mn in place of Zn, neutral", "r²SCAN+rVV10": 0.018, "r²SCAN": 0.014, "PBEsol": 0.014, "LDA": 0.019, "HSE06": 0.007}, {"member": "Na in place of Zn, with a charge of −1", "r²SCAN+rVV10": 0.094, "r²SCAN": 0.085, "PBEsol": 0.082, "LDA": 0.094, "HSE06": 0.071}, {"member": "Sc in place of Zn, with a charge of +1", "r²SCAN+rVV10": 0.062, "r²SCAN": 0.061, "PBEsol": 0.061, "LDA": 0.058, "HSE06": 0.058}, {"member": "Si in place of Zn, with a charge of +2", "r²SCAN+rVV10": 0.185, "r²SCAN": 0.187, "PBEsol": 0.186, "LDA": 0.188, "HSE06": 0.19}, {"member": "Sn in place of Zn, with a charge of +2", "r²SCAN+rVV10": 0.303, "r²SCAN": 0.294, "PBEsol": 0.298, "LDA": 0.309, "HSE06": 0.279}, {"member": "Sr in place of Zn, neutral", "r²SCAN+rVV10": 0.141, "r²SCAN": 0.122, "PBEsol": 0.118, "LDA": 0.14, "HSE06": 0.09}, {"member": "Ti in place of Zn, with a charge of +2", "r²SCAN+rVV10": 0.142, "r²SCAN": 0.144, "PBEsol": 0.148, "LDA": 0.146, "HSE06": 0.147}, {"member": "Y in place of Zn, with a charge of +1", "r²SCAN+rVV10": 0.152, "r²SCAN": 0.135, "PBEsol": 0.13, "LDA": 0.149, "HSE06": 0.112}, {"member": "Zr in place of Zn, with a charge of +2", "r²SCAN+rVV10": 0.265, "r²SCAN": 0.256, "PBEsol": 0.259, "LDA": 0.282, "HSE06": 0.264}, {"member": "a vacancy of Zn, with a charge of −2", "r²SCAN+rVV10": 0.369, "r²SCAN": 0.347, "PBEsol": 0.34, "LDA": 0.365, "HSE06": 0.328}], "agreement": {"margin": 0.02, "all methods": {"on_each_member's_sign": {"agree": 20, "disagree": 0, "too_close_to_tell": 4}, "on_each_pair's_order": {"agree": 220, "disagree": 3, "too_close_to_tell": 53}}, "r²SCAN against r²SCAN+rVV10": {"on_each_member's_sign": {"agree": 21, "disagree": 0, "too_close_to_tell": 3}, "on_each_pair's_order": {"agree": 237, "disagree": 0, "too_close_to_tell": 39}, "mean_difference": -0.00613, "mean_absolute_difference_as_percent_of_the_mean_size": 5.1, "mean_absolute_difference_in_changes_between_members_as_percent_of_their_mean_size": 7.6}, "PBEsol against r²SCAN+rVV10": {"on_each_member's_sign": {"agree": 21, "disagree": 0, "too_close_to_tell": 3}, "on_each_pair's_order": {"agree": 234, "disagree": 0, "too_close_to_tell": 42}, "mean_difference": -0.00592, "mean_absolute_difference_as_percent_of_the_mean_size": 7.0, "mean_absolute_difference_in_changes_between_members_as_percent_of_their_mean_size": 11.2}, "LDA against r²SCAN+rVV10": {"on_each_member's_sign": {"agree": 21, "disagree": 0, "too_close_to_tell": 3}, "on_each_pair's_order": {"agree": 239, "disagree": 0, "too_close_to_tell": 37}, "mean_difference": 0.00292, "mean_absolute_difference_as_percent_of_the_mean_size": 4.5, "mean_absolute_difference_in_changes_between_members_as_percent_of_their_mean_size": 8.2}, "HSE06 against r²SCAN+rVV10": {"on_each_member's_sign": {"agree": 20, "disagree": 0, "too_close_to_tell": 4}, "on_each_pair's_order": {"agree": 223, "disagree": 2, "too_close_to_tell": 51}, "mean_difference": -0.0119, "mean_absolute_difference_as_percent_of_the_mean_size": 12.5, "mean_absolute_difference_in_changes_between_members_as_percent_of_their_mean_size": 20.4}}}, {"quantity": "the barrier of the step through the defect, as the mean of its two directions, less the clean wall's, in eV", "methods_and_checks": ["Plane-wave PAW DFT at 0 K in the DFT code. The structures are r²SCAN+rVV10's, and the other methods are single points on those, scaled to their own lattices. These barriers are for a periodic cell, and none has been checked against a measurement. In AlN eight defects' effects on one changed by 100% of their mean size, on average, in a cell of twice the area."], "members": [{"member": "Al in place of Zn, with a charge of +1", "r²SCAN+rVV10": 0.16, "r²SCAN": 0.163, "PBEsol": 0.093, "LDA": 0.083, "HSE06": 0.167}, {"member": "B in place of Zn, with a charge of +1", "r²SCAN+rVV10": -0.046, "r²SCAN": -0.086, "PBEsol": 0.047, "LDA": 0.105, "HSE06": -0.082}, {"member": "Be in place of Zn, neutral", "r²SCAN+rVV10": 0.181, "r²SCAN": 0.165, "PBEsol": 0.192, "LDA": 0.207, "HSE06": 0.146}, {"member": "Ca in place of Zn, neutral", "r²SCAN+rVV10": -0.124, "r²SCAN": -0.117, "PBEsol": -0.114, "LDA": -0.132, "HSE06": -0.105}, {"member": "Cd in place of Zn, neutral", "r²SCAN+rVV10": -0.076, "r²SCAN": -0.066, "PBEsol": -0.06, "LDA": -0.071, "HSE06": -0.047}, {"member": "Ce in place of Zn, with a charge of +2", "note": "In r²SCAN+rVV10 the filled and empty levels of one structure lie only 0.04 eV apart, so its charges may not be where they are named. In r²SCAN the filled and empty levels of one structure lie only 0.04 eV apart, so its charges may not be where they are named. In PBEsol the filled and empty levels of one structure lie only 0.04 eV apart, so its charges may not be where they are named. In LDA the filled and empty levels of one structure lie only 0.04 eV apart, so its charges may not be where they are named.", "r²SCAN+rVV10": -0.427, "r²SCAN": -0.42, "PBEsol": -0.406, "LDA": -0.435, "HSE06": -0.427}, {"member": "Co in place of Zn, neutral", "note": "In PBEsol the filled and empty levels of one structure lie only 0.09 eV apart, so its charges may not be where they are named. In LDA the filled and empty levels of one structure lie only 0.07 eV apart, so its charges may not be where they are named.", "r²SCAN+rVV10": 0.05, "r²SCAN": 0.053, "PBEsol": 0.049, "LDA": 0.027, "HSE06": 0.092}, {"member": "Fe in place of Zn, with a charge of +1", "r²SCAN+rVV10": -0.002, "r²SCAN": 0.001, "PBEsol": -0.003, "LDA": -0.009, "HSE06": -0.003}, {"member": "Ga in place of Zn, with a charge of +1", "r²SCAN+rVV10": 0.064, "r²SCAN": 0.068, "PBEsol": 0.032, "LDA": 0.023, "HSE06": 0.081}, {"member": "Hf in place of Zn, with a charge of +2", "r²SCAN+rVV10": -0.402, "r²SCAN": -0.387, "PBEsol": -0.38, "LDA": -0.42, "HSE06": -0.362}, {"member": "In in place of Zn, with a charge of +1", "r²SCAN+rVV10": -0.255, "r²SCAN": -0.247, "PBEsol": -0.238, "LDA": -0.254, "HSE06": -0.229}, {"member": "La in place of Zn, with a charge of +1", "r²SCAN+rVV10": -0.259, "r²SCAN": -0.251, "PBEsol": -0.239, "LDA": -0.261, "HSE06": -0.239}, {"member": "Li in place of Zn, with a charge of −1", "r²SCAN+rVV10": -0.036, "r²SCAN": -0.035, "PBEsol": -0.03, "LDA": -0.043, "HSE06": -0.036}, {"member": "Mg in place of Zn, neutral", "r²SCAN+rVV10": 0.009, "r²SCAN": 0.009, "PBEsol": 0.002, "LDA": -0.001, "HSE06": 0.009}, {"member": "Mn in place of Zn, neutral", "r²SCAN+rVV10": -0.029, "r²SCAN": -0.026, "PBEsol": -0.03, "LDA": -0.035, "HSE06": -0.02}, {"member": "Na in place of Zn, with a charge of −1", "r²SCAN+rVV10": -0.101, "r²SCAN": -0.087, "PBEsol": -0.077, "LDA": -0.1, "HSE06": -0.067}, {"member": "Sc in place of Zn, with a charge of +1", "r²SCAN+rVV10": -0.29, "r²SCAN": -0.281, "PBEsol": -0.274, "LDA": -0.298, "HSE06": -0.271}, {"member": "Si in place of Zn, with a charge of +2", "r²SCAN+rVV10": 0.393, "r²SCAN": 0.415, "PBEsol": 0.263, "LDA": 0.218, "HSE06": 0.449}, {"member": "Sn in place of Zn, with a charge of +2", "r²SCAN+rVV10": -0.362, "r²SCAN": -0.347, "PBEsol": -0.337, "LDA": -0.374, "HSE06": -0.328}, {"member": "Sr in place of Zn, neutral", "r²SCAN+rVV10": -0.107, "r²SCAN": -0.097, "PBEsol": -0.095, "LDA": -0.11, "HSE06": -0.085}, {"member": "Ti in place of Zn, with a charge of +2", "r²SCAN+rVV10": -0.319, "r²SCAN": -0.281, "PBEsol": -0.288, "LDA": -0.363, "HSE06": -0.227}, {"member": "Y in place of Zn, with a charge of +1", "r²SCAN+rVV10": -0.273, "r²SCAN": -0.271, "PBEsol": -0.268, "LDA": -0.281, "HSE06": -0.272}, {"member": "Zr in place of Zn, with a charge of +2", "r²SCAN+rVV10": -0.414, "r²SCAN": -0.398, "PBEsol": -0.391, "LDA": -0.431, "HSE06": -0.374}, {"member": "a vacancy of Zn, with a charge of −2", "r²SCAN+rVV10": -0.362, "r²SCAN": -0.334, "PBEsol": -0.316, "LDA": -0.366, "HSE06": -0.307}], "agreement": {"margin": 0.02, "all methods": {"on_each_member's_sign": {"agree": 20, "disagree": 1, "too_close_to_tell": 3}, "on_each_pair's_order": {"agree": 242, "disagree": 11, "too_close_to_tell": 23}}, "r²SCAN against r²SCAN+rVV10": {"on_each_member's_sign": {"agree": 22, "disagree": 0, "too_close_to_tell": 2}, "on_each_pair's_order": {"agree": 256, "disagree": 0, "too_close_to_tell": 20}, "mean_difference": 0.00708, "mean_absolute_difference_as_percent_of_the_mean_size": 5.9, "mean_absolute_difference_in_changes_between_members_as_percent_of_their_mean_size": 5.9}, "PBEsol against r²SCAN+rVV10": {"on_each_member's_sign": {"agree": 21, "disagree": 1, "too_close_to_tell": 2}, "on_each_pair's_order": {"agree": 255, "disagree": 2, "too_close_to_tell": 19}, "mean_difference": 0.00662, "mean_absolute_difference_as_percent_of_the_mean_size": 13.4, "mean_absolute_difference_in_changes_between_members_as_percent_of_their_mean_size": 15.4}, "LDA against r²SCAN+rVV10": {"on_each_member's_sign": {"agree": 21, "disagree": 1, "too_close_to_tell": 2}, "on_each_pair's_order": {"agree": 253, "disagree": 5, "too_close_to_tell": 18}, "mean_difference": -0.0123, "mean_absolute_difference_as_percent_of_the_mean_size": 14.0, "mean_absolute_difference_in_changes_between_members_as_percent_of_their_mean_size": 17.9}, "HSE06 against r²SCAN+rVV10": {"on_each_member's_sign": {"agree": 21, "disagree": 0, "too_close_to_tell": 3}, "on_each_pair's_order": {"agree": 251, "disagree": 4, "too_close_to_tell": 21}, "mean_difference": 0.0204, "mean_absolute_difference_as_percent_of_the_mean_size": 13.4, "mean_absolute_difference_in_changes_between_members_as_percent_of_their_mean_size": 12.6}}}, {"quantity": "the highest climb to pass the defect, in the harder direction, less the clean wall's barrier, in eV", "methods_and_checks": ["Plane-wave PAW DFT at 0 K in the DFT code. The structures are r²SCAN+rVV10's, and the other methods are single points on those, scaled to their own lattices. These barriers are for a periodic cell, and none has been checked against a measurement. In AlN eight defects' effects on one changed by 100% of their mean size, on average, in a cell of twice the area."], "members": [{"member": "Al in place of Zn, with a charge of +1", "r²SCAN+rVV10": 0.242, "r²SCAN": 0.24, "PBEsol": 0.165, "LDA": 0.159, "HSE06": 0.236}, {"member": "B in place of Zn, with a charge of +1", "r²SCAN+rVV10": 0.193, "r²SCAN": 0.196, "PBEsol": 0.196, "LDA": 0.2, "HSE06": 0.218}, {"member": "Be in place of Zn, neutral", "r²SCAN+rVV10": 0.2, "r²SCAN": 0.174, "PBEsol": 0.204, "LDA": 0.224, "HSE06": 0.147}, {"member": "Ca in place of Zn, neutral", "r²SCAN+rVV10": 0.172, "r²SCAN": 0.157, "PBEsol": 0.143, "LDA": 0.168, "HSE06": 0.137}, {"member": "Cd in place of Zn, neutral", "r²SCAN+rVV10": 0.113, "r²SCAN": 0.105, "PBEsol": 0.098, "LDA": 0.108, "HSE06": 0.09}, {"member": "Ce in place of Zn, with a charge of +2", "note": "In r²SCAN+rVV10 the filled and empty levels of one structure lie only 0.04 eV apart, so its charges may not be where they are named. In r²SCAN the filled and empty levels of one structure lie only 0.04 eV apart, so its charges may not be where they are named. In PBEsol the filled and empty levels of one structure lie only 0.04 eV apart, so its charges may not be where they are named. In LDA the filled and empty levels of one structure lie only 0.04 eV apart, so its charges may not be where they are named.", "r²SCAN+rVV10": 0.267, "r²SCAN": 0.259, "PBEsol": 0.275, "LDA": 0.282, "HSE06": 0.269}, {"member": "Co in place of Zn, neutral", "note": "In PBEsol the filled and empty levels of one structure lie only 0.09 eV apart, so its charges may not be where they are named. In LDA the filled and empty levels of one structure lie only 0.07 eV apart, so its charges may not be where they are named.", "r²SCAN+rVV10": 0.053, "r²SCAN": 0.056, "PBEsol": 0.05, "LDA": 0.038, "HSE06": 0.095}, {"member": "Fe in place of Zn, with a charge of +1", "r²SCAN+rVV10": 0.078, "r²SCAN": 0.079, "PBEsol": 0.08, "LDA": 0.08, "HSE06": 0.082}, {"member": "Ga in place of Zn, with a charge of +1", "r²SCAN+rVV10": 0.137, "r²SCAN": 0.139, "PBEsol": 0.096, "LDA": 0.091, "HSE06": 0.148}, {"member": "Hf in place of Zn, with a charge of +2", "r²SCAN+rVV10": 0.303, "r²SCAN": 0.289, "PBEsol": 0.289, "LDA": 0.306, "HSE06": 0.309}, {"member": "In in place of Zn, with a charge of +1", "r²SCAN+rVV10": 0.039, "r²SCAN": 0.041, "PBEsol": 0.035, "LDA": 0.032, "HSE06": 0.064}, {"member": "La in place of Zn, with a charge of +1", "r²SCAN+rVV10": 0.138, "r²SCAN": 0.125, "PBEsol": 0.135, "LDA": 0.157, "HSE06": 0.112}, {"member": "Li in place of Zn, with a charge of −1", "r²SCAN+rVV10": 0.085, "r²SCAN": 0.087, "PBEsol": 0.077, "LDA": 0.087, "HSE06": 0.094}, {"member": "Mg in place of Zn, neutral", "r²SCAN+rVV10": 0.018, "r²SCAN": 0.018, "PBEsol": 0.013, "LDA": 0.013, "HSE06": 0.016}, {"member": "Mn in place of Zn, neutral", "r²SCAN+rVV10": 0.039, "r²SCAN": 0.036, "PBEsol": 0.032, "LDA": 0.037, "HSE06": 0.033}, {"member": "Na in place of Zn, with a charge of −1", "r²SCAN+rVV10": 0.166, "r²SCAN": 0.17, "PBEsol": 0.176, "LDA": 0.168, "HSE06": 0.186}, {"member": "Sc in place of Zn, with a charge of +1", "r²SCAN+rVV10": 0.062, "r²SCAN": 0.061, "PBEsol": 0.061, "LDA": 0.059, "HSE06": 0.064}, {"member": "Si in place of Zn, with a charge of +2", "r²SCAN+rVV10": 0.515, "r²SCAN": 0.534, "PBEsol": 0.377, "LDA": 0.34, "HSE06": 0.563}, {"member": "Sn in place of Zn, with a charge of +2", "r²SCAN+rVV10": 0.315, "r²SCAN": 0.304, "PBEsol": 0.3, "LDA": 0.313, "HSE06": 0.299}, {"member": "Sr in place of Zn, neutral", "r²SCAN+rVV10": 0.218, "r²SCAN": 0.209, "PBEsol": 0.197, "LDA": 0.224, "HSE06": 0.198}, {"member": "Ti in place of Zn, with a charge of +2", "r²SCAN+rVV10": 0.143, "r²SCAN": 0.145, "PBEsol": 0.148, "LDA": 0.146, "HSE06": 0.148}, {"member": "Y in place of Zn, with a charge of +1", "r²SCAN+rVV10": 0.153, "r²SCAN": 0.135, "PBEsol": 0.13, "LDA": 0.149, "HSE06": 0.114}, {"member": "Zr in place of Zn, with a charge of +2", "r²SCAN+rVV10": 0.269, "r²SCAN": 0.257, "PBEsol": 0.26, "LDA": 0.282, "HSE06": 0.273}, {"member": "a vacancy of Zn, with a charge of −2", "r²SCAN+rVV10": 0.501, "r²SCAN": 0.485, "PBEsol": 0.465, "LDA": 0.5, "HSE06": 0.481}], "agreement": {"margin": 0.02, "all methods": {"on_each_member's_sign": {"agree": 23, "disagree": 0, "too_close_to_tell": 1}, "on_each_pair's_order": {"agree": 216, "disagree": 9, "too_close_to_tell": 51}}, "r²SCAN against r²SCAN+rVV10": {"on_each_member's_sign": {"agree": 23, "disagree": 0, "too_close_to_tell": 1}, "on_each_pair's_order": {"agree": 245, "disagree": 0, "too_close_to_tell": 31}, "mean_difference": -0.00492, "mean_absolute_difference_as_percent_of_the_mean_size": 4.4, "mean_absolute_difference_in_changes_between_members_as_percent_of_their_mean_size": 7.6}, "PBEsol against r²SCAN+rVV10": {"on_each_member's_sign": {"agree": 23, "disagree": 0, "too_close_to_tell": 1}, "on_each_pair's_order": {"agree": 240, "disagree": 3, "too_close_to_tell": 33}, "mean_difference": -0.0174, "mean_absolute_difference_as_percent_of_the_mean_size": 10.9, "mean_absolute_difference_in_changes_between_members_as_percent_of_their_mean_size": 20.2}, "LDA against r²SCAN+rVV10": {"on_each_member's_sign": {"agree": 23, "disagree": 0, "too_close_to_tell": 1}, "on_each_pair's_order": {"agree": 242, "disagree": 3, "too_close_to_tell": 31}, "mean_difference": -0.0107, "mean_absolute_difference_as_percent_of_the_mean_size": 10.1, "mean_absolute_difference_in_changes_between_members_as_percent_of_their_mean_size": 22.5}, "HSE06 against r²SCAN+rVV10": {"on_each_member's_sign": {"agree": 23, "disagree": 0, "too_close_to_tell": 1}, "on_each_pair's_order": {"agree": 235, "disagree": 1, "too_close_to_tell": 40}, "mean_difference": -0.00179, "mean_absolute_difference_as_percent_of_the_mean_size": 10.2, "mean_absolute_difference_in_changes_between_members_as_percent_of_their_mean_size": 19.5}}}]}